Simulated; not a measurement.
{"formula": "CmMnSbO", "space_group": "P4/nmm", "property": "magnetic ground state among collinear orders", "method": {"name": "r²SCAN", "program": "dft", "known_error": "On compounds of Ce, Yb and the actinides in our tests, it told rightly whether a magnet has a net moment or is an antiferromagnet in 29 of 41, and gave moments to 30 of 43 that have no magnetic order."}, "notes": ["The moments are spins alone, and a site's is that within a sphere whose radius is about 0.4 of its atom's shortest bond.", "The values with spin–orbit coupling rest on a further run, with no atom moved and the spins started along c. All the others leave it out.", "Nearly all the compounds of Cm from which the hull is built are copies of like elements' compounds, so a missing competing phase is likelier than usual."], "caution": "Some of these results are doubtful; see the notes after them.", "structure": {"origin_choice": 2, "cell": {"a": 4.138, "c": 9.503}, "sites": [["Cm", "2c", 0.25, 0.25, 0.3833], ["Mn", "2a", 0.75, 0.25, 0], ["Sb", "2c", 0.25, 0.25, 0.8153], ["O", "2b", 0.75, 0.25, 0.5]], "relaxed_in": "r²SCAN", "starting_structure": "a guess, made by putting other elements into another crystal's structure, with its cell estimated from like compounds, by learned potentials and a fit to DFT's volumes"}, "values": {"magnetic_order": "antiferromagnetic", "kind_of_order_is_decided_in_this_method": false, "net_moment_μB_per_formula_unit": 0.0, "site_moments_μB": {"Cm": [6.38, -6.38], "Mn": [4.01, -4.01]}, "with_spin_orbit": {"sizes_of_spin_moments_μB": {"Cm": 6.2, "Mn": 4.01}}, "without_it_on_the_same_k_points": {"sizes_of_spin_moments_μB": {"Cm": 6.38, "Mn": 4.01}}, "list_of_orders_from_another_structure_or_filling": [{"order": "the ground state's order (spins opposed in all of the Mn–Mn pairs at 2.93 Å, all of the Cm–Cm pairs at 3.68 Å and none at 4.14 Å)", "energy_meV_per_magnetic_atom": -194}, {"order": "spins opposed in all of the Mn–Mn pairs at 2.93 Å, none of the Cm–Cm pairs at 3.68 Å and none at 4.14 Å", "energy_meV_per_magnetic_atom": -181}, {"order": "spins opposed in half of the Mn–Mn pairs at 2.93 Å, half of the Cm–Cm pairs at 3.68 Å and all at 4.14 Å", "energy_meV_per_magnetic_atom": -155}, {"order": "Cm opposed to Mn", "energy_meV_per_magnetic_atom": -24}, {"order": "parallel spins", "energy_meV_per_magnetic_atom": 0}]}, "ground_state": {"method": "r²SCAN", "program": "dft", "energy_above_hull_meV_per_atom": 0}, "notes_on_the_results": {"notes": ["By their coarse meshes of k-points, the list's energies can be several meV off.", "The runs in the list of orders had another structure, spin state or filling of the orbitals than the ground state, so their energies don't measure the coupling of its spins.", "Spins are opposed in all of the Mn–Mn pairs at 2.93 Å and in all of the Cm–Cm pairs at 3.67 Å. The spins form alternating (100) layers, 2.1 Å apart.", "This is the lowest state found from 12 collinear starts. The list's distances and energies, per Cm or Mn atom, are from rougher runs with fewer k-points, on the structure relaxed from parallel spins. With the two compared states relaxed and with the full k-points, this state lies 201 meV per Cm or Mn atom below parallel spins. The list leaves out further states, from −134 up. In the list, the states at −24 and 0 are metals.", "Without a U, the gap in r²SCAN of a compound with moments on an open d shell can be several times too narrow.", "Its orders lie further apart than couplings of spins could put them, mostly by their fillings of the 5f orbitals, so the order is in doubt."]}}